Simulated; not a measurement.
{"material": "Fm-3m Mg₂Si(110) on Ama2 Sr₂GeSe₄(100)", "family": "junctions of semiconductors and insulators", "design": {"substrate": "Sr2GeSe4", "film": "Mg2Si", "fit": 1}, "method": "One abrupt interface between two stoichiometric slabs in vacuum, at 0 K, with the film strained to the substrate. Indices are on the axes of each space group's standard setting. Each crystal was relaxed beforehand in r²SCAN+rVV10 in VASP. The learned potential PET-MAD ranked its faces and endings, and with D3 chose the arrangement, and but for magnetic metals and some other magnets set the film's thinning and inner displacements and each slab's far face, which DFT holds as they are. r²SCAN+rVV10 in our DFT code (PAW, 480 eV, dipole correction) relaxed up to 6 Å on each side of the interface, and the same atoms of each slab alone, for up to three pairs of endings. The values are those of the pair with the highest work of separation less the cost of its two cuts, which is the potential's less what the bare slabs gain in DFT. Band edges are those of the unstrained bulk crystals in HSE06, plus any spin–orbit shift from r²SCAN in VASP, lined up by the atoms' potentials in each slab's middle, and followed to the interface along any field there.", "check_against_measurements": {"summary": "The valence offsets were compared with published measurements on 103 pairs, whatever face was measured, and the conduction offsets on 40, many of them derived from measured gaps. They were 0.91 and 0.93 eV off (root mean square). Half of the valence offsets were within 0.38 eV, but 19 missed by over 1 eV, and the worst by 3.9 eV. Sorted afterwards, those with a face that is said to be made neutral by a partly filled plane, or with a warning of a field, did no better than predicting no change, and those with a gap of over 6 eV were about 1.2 eV off. The work and the dipole are unchecked. About a fifth of the library was added after this comparison: most of its magnets, ordered alloys and semimetals, every crystal of over 24 atoms, and those with Pr, Nd or a noble gas.", "properties": {"valence offset": {"bar": "missed, with a mean error in a change of 0.92 eV, against a bar of 0.35 and 1.76 for predicting no change", "least_change_taken_as_resolved": "0.95 eV"}, "conduction offset": {"bar": "missed, with a mean error in a change of 0.70 eV, against a bar of 0.35 and 1.42 for predicting no change", "least_change_taken_as_resolved": "0.95 eV"}}}, "known_limit": "Our DFT code often warns that a k-mesh, which is shifted off Γ, lacks the crystal's symmetry. For 107 bulk crystals with that warning, the HSE06 gaps were within 0.1 eV of VASP's. Its effect on the slabs is untested.", "warnings": ["Nothing tests how far the two crystals would react in time, or whether this interface could be grown. Other faces, endings or oxygen contents can give very different values."], "caution": "Some of these results are doubtful; see the notes after them.", "substrate": {"formula": "Sr2GeSe4", "space_group": "Ama2", "lattice_lengths_A": [10.294, 10.559, 7.439], "face": "(100)", "cells_in_the_ending": 2, "outer_planes_before_relaxing": "Sr, Se₂ at 0.6 Å, Sr₂Ge₂Se₄ at 2.6 Å", "on_the_relaxed_bare_face": "each element's outermost atom lies at a depth of 0.0 Å for Sr, 0.2 Å for Se and 2.1 Å for Ge", "hse06_gap_eV": 2.63, "r2scan_rvv10_gap_without_spin_orbit_coupling_eV": 2.13, "spin_orbit_coupling_included": true, "bare_ionisation_energy_eV": 5.09, "bare_electron_affinity_eV": 2.46}, "film": {"formula": "Mg2Si", "space_group": "Fm-3m", "lattice_lengths_A": [6.322, 6.322, 6.322], "face": "(110)", "cells_in_the_ending": 1, "outer_planes_before_relaxing": "Mg₂Si, Mg₂Si at 2.2 Å", "on_the_relaxed_bare_face": "each element's outermost atom lies at a depth of 0.0 Å for Si and 0.1 Å for Mg", "note": "The lattice lengths are the unstrained crystal's, and the bare levels the strained film's.", "hse06_gap_eV": 0.54, "r2scan_rvv10_gap_without_spin_orbit_coupling_eV": 0.4, "spin_orbit_coupling_included": false, "bare_ionisation_energy_eV": 4.08, "bare_electron_affinity_eV": 3.54}, "fit": "3 cells of Mg₂Si(110) on 2 of Sr₂GeSe₄(100), with [1-1-2] along [001], in 78.6 Å² and 146 atoms; the film is strained by −3.6% and −3.9% in the plane and +1.8% along its normal", "values": {"valence_offset_eV": 2.38, "conduction_offset_eV": 0.29, "work_of_separation_J_per_m2": 0.71, "shortest_distance_across_A": 2.64, "interface_dipole_eV": 1.37, "alignment": "staggered (type II), with the lower conduction edge in Sr₂GeSe₄ and the higher valence edge in Mg₂Si"}, "standard_errors": {"valence_offset_eV": 0.2, "conduction_offset_eV": 0.2, "interface_dipole_eV": 0.2}, "definitions": {"valence_offset_eV": "The film's valence edge less the substrate's.", "conduction_offset_eV": "The film's conduction edge less the substrate's.", "work_of_separation_J_per_m2": "The energy to part the interface into two relaxed slabs, with the film still strained.", "shortest_distance_across_A": "The shortest distance between an atom of the substrate and one of the film.", "interface_dipole_eV": "How far joining raises the film's levels against the substrate's, from where a common vacuum level puts them.", "standard_errors": "Rough allowances for tied endings, a field in a slab, charge in r²SCAN's bands or a semimetal's gap on the k-mesh. They aren't statistical, and leave out the method's own error."}, "search": ["the learned potential PET-MAD, with D3's dispersion, relaxed 32 placings, and has a work of separation of 0.92 J/m² for this one", "Sr₂GeSe₄(100) is made neutral by a partly filled outer plane, and ends, before relaxing and in 2 cells of its face, in Sr, Se₂ at 0.6 Å, Sr₂Ge₂Se₄ at 2.6 Å", "Mg₂Si ends, before relaxing and in one cell of its face, in Mg₂Si, Mg₂Si at 2.2 Å"], "other_endings": [], "bonding": "shortest distance across 2.64 Å (Mg–Se, the film's atom first); contacts within 1.17 times their covalent radii and 0.7 Å of both atoms' shortest: Mg–Se 8.9 per nm² at 2.64–2.99 Å, Si–Sr 3.8 per nm² at 3.09–3.48 Å, Mg–Sr 2.5 per nm² at 3.30–3.34 Å", "structure": {"cell_A": [[4.284, 6.081, 0.0], [-8.632, 6.081, 0.0], [0.0, 0.0, 56.0]], "symbols": "Sr Se Se Sr Ge Se Se Sr Ge Se Se Se Se Sr Sr Se Se Sr Ge Se Se Sr Ge Se Se Se Se Sr Sr Se Se Sr Ge Se Se Sr Ge Se Se Se Se Sr Sr Se Se Sr Ge Se Se Sr Ge Se Se Se Se Sr Mg Mg Si Mg Mg Si Mg Mg Si Mg Mg Si Mg Mg Si Mg Mg Si Mg Mg Si Mg Mg Si Mg Mg Si Mg Mg Si Mg Mg Si Mg Mg Si Mg Mg Si Mg Mg Si Mg Mg Si Mg Mg Si Mg Mg Si Mg Mg Si Mg Mg Si Mg Mg Si Mg Mg Si Mg Mg Si Mg Mg Si Mg Mg Si Mg Mg Si Mg Mg Si Mg Mg Si Mg Mg Si Mg Mg Si Mg Mg Si", "substrate_atoms": 56, "positions_from_the_learned_potential_A": [[-8.51, 6.02, 7.04], [-5.49, 6.53, 7.36], [1.46, 6.85, 7.28], [0.64, 4.69, 9.34], [-4.46, 7.77, 9.09], [0.23, 1.73, 9.29], [-4.86, 10.13, 9.17], [-5.51, 4.27, 9.57], [-2.15, 1.95, 9.21], [-2.14, 7.58, 8.83], [-2.49, 4.26, 9.06], [-5.17, 6.9, 11.18], [1.23, 7.05, 11.18], [-4.35, 12.15, 11.73], [-2.14, 6.19, 11.65], [-0.35, 3.5, 12.36], [-2.53, 9.58, 12.36], [-4.61, 8.29, 14.31], [0.35, 4.64, 14.31], [-7.17, 6.77, 14.31], [2.68, 5.08, 14.31], [-2.43, 2.21, 14.31], [-6.11, 4.64, 14.31], [-0.72, 6.77, 14.31], [-3.78, 5.08, 14.31], [-0.35, 3.5, 16.25], [-2.53, 9.58, 16.25], [-8.63, 6.08, 16.88], [-2.17, 6.08, 16.88], [-5.22, 6.93, 17.5], [1.24, 6.93, 17.5], [0.73, 4.53, 19.45], [-4.38, 7.97, 19.45], [0.15, 1.6, 19.45], [-4.75, 10.32, 19.45], [-5.73, 4.53, 19.45], [-2.21, 1.89, 19.45], [-2.02, 7.69, 19.45], [-2.57, 4.23, 19.45], [-5.22, 6.93, 21.4], [1.24, 6.93, 21.4], [-0.01, 0.1, 22.04], [-2.32, 5.92, 21.93], [-0.31, 3.35, 22.72], [-2.68, 9.77, 22.87], [-4.84, 8.26, 24.58], [0.43, 4.73, 24.46], [-7.25, 6.57, 25.72], [2.75, 5.15, 24.64], [-2.39, 2.22, 24.85], [-6.1, 4.59, 24.88], [-0.59, 6.85, 24.16], [-3.8, 5.14, 24.61], [-0.31, 3.63, 26.53], [-2.54, 9.11, 26.57], [-1.7, 6.27, 26.76], [-5.63, 4.85, 48.83], [-4.07, 9.96, 48.83], [-7.72, 6.39, 48.96], [3.81, 5.9, 46.66], [-6.32, 6.88, 46.66], [-5.57, 9.43, 46.67], [-5.54, 4.88, 44.37], [-4.16, 9.93, 44.37], [-7.71, 6.4, 44.37], [3.79, 5.9, 42.1], [-6.3, 6.89, 42.1], [-5.57, 9.44, 42.1], [-5.54, 4.88, 39.82], [-4.16, 9.93, 39.82], [-7.71, 6.4, 39.82], [3.79, 5.9, 37.55], [-6.3, 6.89, 37.55], [-5.57, 9.44, 37.55], [-5.54, 4.88, 35.27], [-4.16, 9.93, 35.27], [-7.71, 6.4, 35.27], [3.81, 5.92, 32.98], [-6.28, 6.91, 33.0], [-5.56, 9.46, 33.05], [-5.5, 4.95, 30.77], [-4.23, 10.09, 30.68], [-7.65, 6.42, 30.72], [3.43, 5.6, 27.26], [-6.35, 6.86, 28.31], [-5.64, 9.43, 28.52], [1.55, 2.82, 48.83], [-1.17, 1.85, 48.83], [-0.53, 4.36, 48.96], [-1.92, 3.87, 46.66], [0.86, 4.86, 46.66], [1.61, 7.41, 46.67], [1.64, 2.86, 44.37], [-1.26, 1.83, 44.37], [-0.53, 4.37, 44.37], [-1.95, 3.87, 42.1], [0.89, 4.87, 42.1], [1.61, 7.41, 42.1], [1.64, 2.86, 39.82], [-1.26, 1.83, 39.82], [-0.53, 4.37, 39.82], [-1.95, 3.87, 37.55], [0.89, 4.87, 37.55], [1.61, 7.41, 37.55], [1.64, 2.86, 35.27], [-1.26, 1.83, 35.27], [-0.53, 4.37, 35.27], [-1.96, 3.81, 33.0], [0.88, 4.85, 32.99], [1.6, 7.37, 32.97], [1.67, 2.82, 30.76], [-1.27, 1.58, 30.54], [-0.58, 4.27, 30.78], [-2.13, 3.64, 28.69], [0.9, 4.74, 28.63], [1.38, 7.29, 28.2], [0.11, 6.88, 48.83], [-2.62, 5.9, 48.83], [-1.98, 8.42, 48.96], [-3.37, 7.93, 46.66], [-0.59, 8.91, 46.66], [-4.12, 5.38, 46.67], [0.19, 6.91, 44.37], [-2.71, 5.88, 44.37], [-1.98, 8.42, 44.37], [-3.4, 7.92, 42.1], [-0.56, 8.92, 42.1], [-4.12, 5.38, 42.1], [0.19, 6.91, 39.82], [-2.71, 5.88, 39.82], [-1.98, 8.42, 39.82], [-3.4, 7.92, 37.55], [-0.56, 8.92, 37.55], [-4.12, 5.38, 37.55], [0.19, 6.91, 35.27], [-2.71, 5.88, 35.27], [-1.98, 8.42, 35.27], [-3.41, 7.95, 32.99], [-0.55, 8.92, 33.0], [-4.11, 5.39, 33.07], [0.15, 6.9, 30.63], [-2.68, 5.87, 30.82], [-1.97, 8.47, 30.79], [-3.66, 7.96, 28.86], [-0.68, 9.11, 28.45], [-4.05, 5.44, 28.58]], "relaxed_positions_A": [[-8.51, 6.02, 7.04], [-5.49, 6.53, 7.36], [1.46, 6.85, 7.28], [0.64, 4.69, 9.34], [-4.46, 7.77, 9.09], [0.23, 1.73, 9.29], [-4.86, 10.13, 9.17], [-5.51, 4.27, 9.57], [-2.15, 1.95, 9.21], [-2.14, 7.58, 8.83], [-2.49, 4.26, 9.06], [-5.17, 6.9, 11.18], [1.23, 7.05, 11.18], [-4.35, 12.15, 11.73], [-2.14, 6.19, 11.65], [-0.35, 3.5, 12.36], [-2.53, 9.58, 12.36], [-4.61, 8.29, 14.31], [0.35, 4.64, 14.31], [-7.17, 6.77, 14.31], [2.68, 5.08, 14.31], [-2.43, 2.21, 14.31], [-6.11, 4.64, 14.31], [-0.72, 6.77, 14.31], [-3.78, 5.08, 14.31], [-0.35, 3.5, 16.25], [-2.53, 9.58, 16.25], [-8.63, 6.08, 16.88], [-2.17, 6.08, 16.88], [-5.22, 6.93, 17.5], [1.24, 6.93, 17.5], [0.73, 4.53, 19.45], [-4.38, 7.97, 19.45], [0.15, 1.6, 19.45], [-4.75, 10.32, 19.45], [-5.73, 4.53, 19.45], [-2.21, 1.89, 19.45], [-2.02, 7.69, 19.45], [-2.57, 4.23, 19.45], [-5.22, 6.93, 21.4], [1.24, 6.93, 21.4], [0.05, 0.16, 22.13], [-2.3, 5.96, 21.96], [-0.32, 3.41, 22.68], [-2.67, 9.74, 22.82], [-4.83, 8.32, 24.75], [0.43, 4.77, 24.46], [-7.23, 6.57, 25.58], [2.75, 5.2, 24.65], [-2.39, 2.26, 24.88], [-6.05, 4.57, 24.82], [-0.59, 6.89, 24.19], [-3.74, 5.17, 24.6], [-0.27, 3.62, 26.47], [-2.54, 9.19, 26.58], [-1.65, 6.29, 26.82], [-5.62, 4.84, 48.84], [-4.05, 9.95, 48.84], [-7.7, 6.38, 48.97], [3.82, 5.89, 46.67], [-6.31, 6.87, 46.67], [-5.56, 9.42, 46.67], [-5.53, 4.87, 44.38], [-4.14, 9.92, 44.38], [-7.7, 6.39, 44.38], [3.8, 5.89, 42.1], [-6.28, 6.88, 42.1], [-5.56, 9.43, 42.1], [-5.53, 4.87, 39.83], [-4.14, 9.92, 39.83], [-7.7, 6.39, 39.83], [3.8, 5.89, 37.55], [-6.28, 6.88, 37.55], [-5.56, 9.43, 37.55], [-5.53, 4.87, 35.28], [-4.14, 9.92, 35.28], [-7.7, 6.39, 35.28], [3.82, 5.91, 32.99], [-6.28, 6.9, 33.0], [-5.56, 9.45, 33.01], [-5.5, 4.95, 30.77], [-4.23, 10.08, 30.67], [-7.67, 6.4, 30.65], [3.45, 5.68, 27.36], [-6.35, 6.83, 28.27], [-5.62, 9.4, 28.43], [1.57, 2.81, 48.84], [-1.16, 1.84, 48.84], [-0.52, 4.35, 48.97], [-1.91, 3.86, 46.67], [0.88, 4.85, 46.67], [1.63, 7.4, 46.67], [1.66, 2.84, 44.38], [-1.24, 1.81, 44.38], [-0.52, 4.36, 44.38], [-1.94, 3.86, 42.1], [0.9, 4.86, 42.1], [1.62, 7.4, 42.1], [1.66, 2.84, 39.83], [-1.24, 1.81, 39.83], [-0.52, 4.36, 39.83], [-1.94, 3.86, 37.55], [0.9, 4.86, 37.55], [1.62, 7.4, 37.55], [1.66, 2.84, 35.28], [-1.24, 1.81, 35.28], [-0.52, 4.36, 35.28], [-1.95, 3.81, 33.01], [0.9, 4.84, 33.0], [1.61, 7.37, 32.95], [1.68, 2.79, 30.74], [-1.26, 1.6, 30.57], [-0.56, 4.27, 30.74], [-2.14, 3.64, 28.7], [0.94, 4.74, 28.62], [1.37, 7.3, 28.16], [0.12, 6.87, 48.84], [-2.61, 5.89, 48.84], [-1.97, 8.4, 48.97], [-3.36, 7.92, 46.67], [-0.57, 8.9, 46.67], [-4.11, 5.37, 46.67], [0.21, 6.9, 44.38], [-2.69, 5.87, 44.38], [-1.97, 8.41, 44.38], [-3.38, 7.91, 42.1], [-0.55, 8.91, 42.1], [-4.11, 5.37, 42.1], [0.21, 6.9, 39.83], [-2.69, 5.87, 39.83], [-1.97, 8.41, 39.83], [-3.38, 7.91, 37.55], [-0.55, 8.91, 37.55], [-4.11, 5.37, 37.55], [0.21, 6.9, 35.28], [-2.69, 5.87, 35.28], [-1.97, 8.41, 35.28], [-3.4, 7.95, 33.01], [-0.54, 8.91, 33.01], [-4.1, 5.38, 33.06], [0.16, 6.9, 30.65], [-2.67, 5.87, 30.82], [-1.95, 8.47, 30.76], [-3.68, 7.92, 28.91], [-0.68, 9.12, 28.46], [-4.05, 5.44, 28.55]], "largest_force_eV_per_A": 0.041}, "notes_on_the_results": {"warnings": ["Sr₂GeSe₄'s bare levels, and so the dipole, are those of its partly filled plane, and may be far from a real surface's. So may the line-up, where the crystals hardly bond.", "In r²SCAN's narrower gaps the two crystals' bands overlap, so charge that passes between them may make the offsets too small."]}, "run_times": ["structure search with the learned potential PET-MAD and D3 (146 atoms): 211 s on 16 vCPUs (AMD EPYC).", "r²SCAN+rVV10 potentials and edges of a bulk crystal in our DFT code, 2 runs (3 to 14 atoms): 5 to 10 s each on 16 vCPUs (AMD EPYC).", "HSE06 band edges of a bulk crystal in our DFT code, 2 runs (3 to 14 atoms): 7 to 34 s each on 16 vCPUs (AMD EPYC).", "r²SCAN+rVV10 relaxation of a slab in our DFT code, 3 runs (56 to 146 atoms): 65 to 325 s each on 16 vCPUs (Intel Xeon).", "r²SCAN+rVV10 single point of a slab in our DFT code, 3 runs (56 to 146 atoms): 87 to 167 s each on 16 vCPUs (Intel Xeon)."]}